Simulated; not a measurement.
{"series": "Pairs of a vacancy of N with a defect on a site of N in wurtzite GaN, at the charge +2", "what_changes": "the partner", "about": "These values are gathered from the members' own records, and the series may have further members that aren't given here. A pair of members is compared in the methods that have both. The methods disagree on it if two put it in opposite orders, each by more than any stated margin, and it's otherwise too close to tell if one is within that margin. Signs are counted likewise. A percentage is null where the mean size is within the margin. Agreement between methods doesn't show that they're right.", "quantities": [{"quantity": "the relaxation volume with the Fermi level tied to the conduction band's edge, in Å³", "methods_and_checks": ["Plane-wave PAW DFT, from supercells' stresses, with each method on its own lattice. Against measurements, and as a share of their mean size, HSE06 missed the volumes of 12 dopants in Si, Ge, GaAs and diamond by 20% on average, the pressure shifts of 16 levels in Si, Ge, GaAs and InP by 19%, and the traceless dipoles of 6 defects in Si and diamond by 26%, with every clear sign right. Most of those levels' shifts are largely the band's own. No other host was checked, and so no oxide or nitride."], "members": [{"member": "O on a site of N", "note": "In the search this pair lay above its separated parts at every Fermi level, so it isn't bound, and would last only while they can't move.", "HSE06": 13.0, "DD-r²SCAN": 12.4, "r²SCAN": 12.3}, {"member": "S on a site of N", "note": "In the search this pair lay above its separated parts at every Fermi level, so it isn't bound, and would last only while they can't move.", "HSE06": 24.9, "DD-r²SCAN": 24.4, "r²SCAN": 24.3}], "agreement": {"margin": 0.7, "all methods": {"on_each_member's_sign": {"agree": 2, "disagree": 0}, "on_each_pair's_order": {"agree": 1, "disagree": 0}}, "DD-r²SCAN against HSE06": {"on_each_member's_sign": {"agree": 2, "disagree": 0}, "on_each_pair's_order": {"agree": 1, "disagree": 0}, "mean_difference": -0.55, "mean_absolute_difference_as_percent_of_the_mean_size": 2.9, "mean_absolute_difference_in_changes_between_members_as_percent_of_their_mean_size": 0.8}, "r²SCAN against HSE06": {"on_each_member's_sign": {"agree": 2, "disagree": 0}, "on_each_pair's_order": {"agree": 1, "disagree": 0}, "mean_difference": -0.65, "mean_absolute_difference_as_percent_of_the_mean_size": 3.4, "mean_absolute_difference_in_changes_between_members_as_percent_of_their_mean_size": 0.8}}}]}